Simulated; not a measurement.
{"series": "Diffusion of S in place of Si, with one Si vacancy, along grain boundaries of MoSi2 (C11b)", "what_changes": "the boundary", "about": "These values are gathered from the members' own records, and the series may have further members that aren't given here. A pair of members is compared in the methods that have both. The methods disagree on it if two put it in opposite orders, each by more than any stated margin, and it's otherwise too close to tell if one is within that margin. Signs are counted likewise. A percentage is null where the mean size is within the margin. Agreement between methods doesn't show that they're right.", "quantities": [{"quantity": "migration barrier in the easiest direction, in eV", "methods_and_checks": ["r²SCAN forms and saddles in the DFT code, from a learned potential's search, with the other methods as single points on those structures, scaled to their own lattices. They're at 0 K, with one defect in a small periodic cell. Each migration barrier counts from the lowest state in its own cell, so a boundary that binds the mover can have a higher one than the crystal and still carry more. A migration barrier leaves out the cost of forming the defect. Antisites weren't sought beside a guest, while one of the host's own defects stands for any small group that was found with that atom less or more. Too few measurements could be compared to pass or fail our migration barriers in conducting compounds. The mean error of r²SCAN was 1.56 eV for 3 loosely measured activation energies of guests in films of TiN (205% of their size, with all of ours too high). Such measurements disagree widely, and a film may have open gaps between its grains."], "members": [{"member": "(103)[010] symmetric tilt boundary", "r²SCAN": 1.95, "PBEsol": 1.75, "RPBE": 1.73}, {"member": "(211) twin boundary", "r²SCAN": 1.88, "PBEsol": 1.51, "RPBE": 1.62}, {"member": "(112)[1-10] symmetric tilt boundary", "r²SCAN": 2.26, "PBEsol": 2.44, "RPBE": 2.12}, {"member": "(114)[1-10] symmetric tilt boundary", "r²SCAN": 2.17, "PBEsol": 2.13, "RPBE": 2.07}], "agreement": {"margin": 0.05, "all methods": {"on_each_member's_sign": {"agree": 4, "disagree": 0}, "on_each_pair's_order": {"agree": 5, "disagree": 0, "too_close_to_tell": 1}}, "PBEsol against r²SCAN": {"on_each_member's_sign": {"agree": 4, "disagree": 0}, "on_each_pair's_order": {"agree": 6, "disagree": 0}, "mean_difference": -0.107, "mean_absolute_difference_as_percent_of_the_mean_size": 9.6, "mean_absolute_difference_in_changes_between_members_as_percent_of_their_mean_size": 133.1}, "RPBE against r²SCAN": {"on_each_member's_sign": {"agree": 4, "disagree": 0}, "on_each_pair's_order": {"agree": 5, "disagree": 0, "too_close_to_tell": 1}, "mean_difference": -0.18, "mean_absolute_difference_as_percent_of_the_mean_size": 8.7, "mean_absolute_difference_in_changes_between_members_as_percent_of_their_mean_size": 41.2}}}, {"quantity": "segregation energy of the lowest state, in eV (negative where it's bound)", "methods_and_checks": [{"for": ["(103)[010] symmetric tilt boundary", "(211) twin boundary", "(114)[1-10] symmetric tilt boundary"], "about": "r²SCAN forms and saddles in the DFT code, from a learned potential's search, with the other methods as single points on those structures, scaled to their own lattices. They're at 0 K, with one defect in a small periodic cell. Each migration barrier counts from the lowest state in its own cell, so a boundary that binds the mover can have a higher one than the crystal and still carry more. A migration barrier leaves out the cost of forming the defect. Antisites weren't sought beside a guest, while one of the host's own defects stands for any small group that was found with that atom less or more. Too few measurements could be compared to pass or fail our migration barriers in conducting compounds. The mean error of r²SCAN was 1.56 eV for 3 loosely measured activation energies of guests in films of TiN (205% of their size, with all of ours too high). Such measurements disagree widely, and a film may have open gaps between its grains. The perfect crystal's energy, from which a segregation energy counts, is corrected to a cell of 432 sites, by a method's own change there, or else by that of r²SCAN (or RPBE, for RPBE+D4). In MoSi2 and WSi2 a defect's energy can converge slowly with the cell's size. So a weak binding's sign may differ at a lower coverage. "}, {"for": ["(112)[1-10] symmetric tilt boundary"], "about": "r²SCAN forms and saddles in the DFT code, from a learned potential's search, with the other methods as single points on those structures, scaled to their own lattices. They're at 0 K, with one defect in a small periodic cell. Each migration barrier counts from the lowest state in its own cell, so a boundary that binds the mover can have a higher one than the crystal and still carry more. A migration barrier leaves out the cost of forming the defect. Antisites weren't sought beside a guest, while one of the host's own defects stands for any small group that was found with that atom less or more. Too few measurements could be compared to pass or fail our migration barriers in conducting compounds. The mean error of r²SCAN was 1.56 eV for 3 loosely measured activation energies of guests in films of TiN (205% of their size, with all of ours too high). Such measurements disagree widely, and a film may have open gaps between its grains. In MoSi2 and WSi2 a defect's energy can converge slowly with the cell's size. So a weak binding's sign may differ at a lower coverage. For Si sites at this twin the two cells' errors mostly cancel, so the perfect crystal's usual cell is kept. "}], "members": [{"member": "(103)[010] symmetric tilt boundary", "r²SCAN": -1.4, "PBEsol": -1.32, "RPBE": -1.26}, {"member": "(211) twin boundary", "r²SCAN": -1.46, "PBEsol": -1.16, "RPBE": -1.26}, {"member": "(112)[1-10] symmetric tilt boundary", "r²SCAN": -2.16, "PBEsol": -2.38, "RPBE": -2.09}, {"member": "(114)[1-10] symmetric tilt boundary", "r²SCAN": -2.55, "PBEsol": -2.57, "RPBE": -2.48}], "agreement": {"margin": 0.05, "all methods": {"on_each_member's_sign": {"agree": 4, "disagree": 0}, "on_each_pair's_order": {"agree": 5, "disagree": 1}}, "PBEsol against r²SCAN": {"on_each_member's_sign": {"agree": 4, "disagree": 0}, "on_each_pair's_order": {"agree": 5, "disagree": 1}, "mean_difference": 0.035, "mean_absolute_difference_as_percent_of_the_mean_size": 8.2, "mean_absolute_difference_in_changes_between_members_as_percent_of_their_mean_size": 40.0}, "RPBE against r²SCAN": {"on_each_member's_sign": {"agree": 4, "disagree": 0}, "on_each_pair's_order": {"agree": 5, "disagree": 0, "too_close_to_tell": 1}, "mean_difference": 0.12, "mean_absolute_difference_as_percent_of_the_mean_size": 6.3, "mean_absolute_difference_in_changes_between_members_as_percent_of_their_mean_size": 11.1}}}, {"quantity": "migration barrier in the easiest direction less the perfect crystal's, in eV", "methods_and_checks": ["r²SCAN forms and saddles in the DFT code, from a learned potential's search, with the other methods as single points on those structures, scaled to their own lattices. They're at 0 K, with one defect in a small periodic cell. Each migration barrier counts from the lowest state in its own cell, so a boundary that binds the mover can have a higher one than the crystal and still carry more. A migration barrier leaves out the cost of forming the defect. Antisites weren't sought beside a guest, while one of the host's own defects stands for any small group that was found with that atom less or more. Too few measurements could be compared to pass or fail our migration barriers in conducting compounds. The mean error of r²SCAN was 1.56 eV for 3 loosely measured activation energies of guests in films of TiN (205% of their size, with all of ours too high). Such measurements disagree widely, and a film may have open gaps between its grains."], "members": [{"member": "(103)[010] symmetric tilt boundary", "r²SCAN": 0.8, "PBEsol": 0.63, "RPBE": 0.68}, {"member": "(211) twin boundary", "r²SCAN": 0.73, "PBEsol": 0.39, "RPBE": 0.58}, {"member": "(112)[1-10] symmetric tilt boundary", "r²SCAN": 1.11, "PBEsol": 1.32, "RPBE": 1.07}, {"member": "(114)[1-10] symmetric tilt boundary", "r²SCAN": 1.02, "PBEsol": 1.01, "RPBE": 1.02}], "agreement": {"margin": 0.05, "all methods": {"on_each_member's_sign": {"agree": 4, "disagree": 0}, "on_each_pair's_order": {"agree": 5, "disagree": 0, "too_close_to_tell": 1}}, "PBEsol against r²SCAN": {"on_each_member's_sign": {"agree": 4, "disagree": 0}, "on_each_pair's_order": {"agree": 6, "disagree": 0}, "mean_difference": -0.0775, "mean_absolute_difference_as_percent_of_the_mean_size": 19.9, "mean_absolute_difference_in_changes_between_members_as_percent_of_their_mean_size": 133.1}, "RPBE against r²SCAN": {"on_each_member's_sign": {"agree": 4, "disagree": 0}, "on_each_pair's_order": {"agree": 5, "disagree": 0, "too_close_to_tell": 1}, "mean_difference": -0.0775, "mean_absolute_difference_as_percent_of_the_mean_size": 8.5, "mean_absolute_difference_in_changes_between_members_as_percent_of_their_mean_size": 39.0}}}, {"quantity": "activation energy of that mover's dilute flux in the easiest direction less the perfect crystal's, in eV (with the segregation energy counted)", "methods_and_checks": [{"for": ["(103)[010] symmetric tilt boundary", "(114)[1-10] symmetric tilt boundary"], "about": "r²SCAN forms and saddles in the DFT code, from a learned potential's search, with the other methods as single points on those structures, scaled to their own lattices. They're at 0 K, with one defect in a small periodic cell. Each migration barrier counts from the lowest state in its own cell, so a boundary that binds the mover can have a higher one than the crystal and still carry more. A migration barrier leaves out the cost of forming the defect. Antisites weren't sought beside a guest, while one of the host's own defects stands for any small group that was found with that atom less or more. Too few measurements could be compared to pass or fail our migration barriers in conducting compounds. The mean error of r²SCAN was 1.56 eV for 3 loosely measured activation energies of guests in films of TiN (205% of their size, with all of ours too high). Such measurements disagree widely, and a film may have open gaps between its grains. The perfect crystal's energy, from which a segregation energy counts, is corrected to a cell of 432 sites, by a method's own change there, or else by that of r²SCAN (or RPBE, for RPBE+D4). In MoSi2 and WSi2 a defect's energy can converge slowly with the cell's size. So a weak binding's sign may differ at a lower coverage. "}, {"for": ["(112)[1-10] symmetric tilt boundary"], "about": "r²SCAN forms and saddles in the DFT code, from a learned potential's search, with the other methods as single points on those structures, scaled to their own lattices. They're at 0 K, with one defect in a small periodic cell. Each migration barrier counts from the lowest state in its own cell, so a boundary that binds the mover can have a higher one than the crystal and still carry more. A migration barrier leaves out the cost of forming the defect. Antisites weren't sought beside a guest, while one of the host's own defects stands for any small group that was found with that atom less or more. Too few measurements could be compared to pass or fail our migration barriers in conducting compounds. The mean error of r²SCAN was 1.56 eV for 3 loosely measured activation energies of guests in films of TiN (205% of their size, with all of ours too high). Such measurements disagree widely, and a film may have open gaps between its grains. In MoSi2 and WSi2 a defect's energy can converge slowly with the cell's size. So a weak binding's sign may differ at a lower coverage. For Si sites at this twin the two cells' errors mostly cancel, so the perfect crystal's usual cell is kept. "}], "members": [{"member": "(103)[010] symmetric tilt boundary", "r²SCAN": -0.6, "PBEsol": -0.69, "RPBE": -0.58}, {"member": "(112)[1-10] symmetric tilt boundary", "r²SCAN": -1.05, "PBEsol": -1.07, "RPBE": -1.02}, {"member": "(114)[1-10] symmetric tilt boundary", "r²SCAN": -1.53, "PBEsol": -1.57, "RPBE": -1.45}], "agreement": {"margin": 0.05, "all methods": {"on_each_member's_sign": {"agree": 3, "disagree": 0}, "on_each_pair's_order": {"agree": 3, "disagree": 0}}, "PBEsol against r²SCAN": {"on_each_member's_sign": {"agree": 3, "disagree": 0}, "on_each_pair's_order": {"agree": 3, "disagree": 0}, "mean_difference": -0.05, "mean_absolute_difference_as_percent_of_the_mean_size": 4.7, "mean_absolute_difference_in_changes_between_members_as_percent_of_their_mean_size": 7.5}, "RPBE against r²SCAN": {"on_each_member's_sign": {"agree": 3, "disagree": 0}, "on_each_pair's_order": {"agree": 3, "disagree": 0}, "mean_difference": 0.0433, "mean_absolute_difference_as_percent_of_the_mean_size": 4.1, "mean_absolute_difference_in_changes_between_members_as_percent_of_their_mean_size": 6.5}}}]}